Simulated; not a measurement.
{"series": "Adsorption of the hydrides of C, N, O and F on α-cristobalite SiO₂(101) with 4.9 Si–H per nm²", "what_changes": "the element", "about": "These values are gathered from the members' own records, and the series may have further members that aren't given here. A pair of members is compared in the methods that have both. The methods disagree on it if two put it in opposite orders, each by more than any stated margin, and it's otherwise too close to tell if one is within that margin. Signs are counted likewise. A percentage is null where the mean size is within the margin. Agreement between methods doesn't show that they're right.", "quantities": [{"quantity": "adsorption energy, in eV", "methods_and_checks": ["Plane-wave PAW DFT, with one adsorbate in a periodic slab's cell. A learned potential proposed the poses, r²SCAN+rVV10 relaxed the best, and the other functionals took its lowest structure, which they relaxed again on metals and left as it was elsewhere, so another form may be lower in them. Each value is for the lowest structure found in which the adsorbate stays whole, counted from the clean slab and the free adsorbate, and is negative for binding. A member that reacted in every start, or in effect in its lowest structure, is missing. Reactions weren't searched for and no barrier was calculated, so a member with no remark on a lower product may be only metastable too. Members can also differ in their cell, as each one's coverage shows, and unlike surfaces in their slab's thickness and in how fully they're ended."], "members": [{"member": "CH4", "note": "0.6 per nm²; no bond to the surface; its class is unchecked against measurements", "r²SCAN+rVV10": -0.14, "rev-vdW-DF2": -0.12, "RPBE-D3": -0.15, "HSE06-D3": -0.16, "ωB97M-V": -0.15}, {"member": "NH3", "note": "0.6 per nm²; no bond to the surface; its class is unchecked against measurements", "r²SCAN+rVV10": -0.25, "rev-vdW-DF2": -0.19, "RPBE-D3": -0.21, "HSE06-D3": -0.22, "ωB97M-V": -0.25}, {"member": "H2O", "note": "0.6 per nm²; hydrogen-bonded; its class is unchecked against measurements", "r²SCAN+rVV10": -0.28, "rev-vdW-DF2": -0.22, "RPBE-D3": -0.2, "HSE06-D3": -0.23, "ωB97M-V": -0.26}, {"member": "HF", "note": "0.6 per nm²; hydrogen-bonded; its class is unchecked against measurements", "r²SCAN+rVV10": -0.34, "rev-vdW-DF2": -0.28, "RPBE-D3": -0.25, "HSE06-D3": -0.28, "ωB97M-V": -0.3}], "agreement": {"margin": 0.05, "all methods": {"on_each_member's_sign": {"agree": 4, "disagree": 0}, "on_each_pair's_order": {"agree": 2, "disagree": 0, "too_close_to_tell": 4}}, "rev-vdW-DF2 against r²SCAN+rVV10": {"on_each_member's_sign": {"agree": 4, "disagree": 0}, "on_each_pair's_order": {"agree": 5, "disagree": 0, "too_close_to_tell": 1}, "mean_difference": 0.05, "mean_absolute_difference_as_percent_of_the_mean_size": 19.8, "mean_absolute_difference_in_changes_between_members_as_percent_of_their_mean_size": 19.0}, "RPBE-D3 against r²SCAN+rVV10": {"on_each_member's_sign": {"agree": 4, "disagree": 0}, "on_each_pair's_order": {"agree": 2, "disagree": 0, "too_close_to_tell": 4}, "mean_difference": 0.05, "mean_absolute_difference_as_percent_of_the_mean_size": 21.8, "mean_absolute_difference_in_changes_between_members_as_percent_of_their_mean_size": 54.0}, "HSE06-D3 against r²SCAN+rVV10": {"on_each_member's_sign": {"agree": 4, "disagree": 0}, "on_each_pair's_order": {"agree": 4, "disagree": 0, "too_close_to_tell": 2}, "mean_difference": 0.03, "mean_absolute_difference_as_percent_of_the_mean_size": 15.8, "mean_absolute_difference_in_changes_between_members_as_percent_of_their_mean_size": 41.3}, "ωB97M-V against r²SCAN+rVV10": {"on_each_member's_sign": {"agree": 4, "disagree": 0}, "on_each_pair's_order": {"agree": 3, "disagree": 0, "too_close_to_tell": 3}, "mean_difference": 0.0125, "mean_absolute_difference_as_percent_of_the_mean_size": 6.9, "mean_absolute_difference_in_changes_between_members_as_percent_of_their_mean_size": 27.0}}}]}